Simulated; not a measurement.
{"series": "Selective deposition: HfI₄ [hafnium tetraiodide] on a layer of SiMe₂(NMe₂)₂ [bis(dimethylamino)dimethylsilane] on each surface", "what_changes": "the surface", "about": "These values are gathered from the members' own records, and the series may have further members that aren't given here. A pair of members is compared in the methods that have both. The methods disagree on it if two put it in opposite orders, each by more than any stated margin, and it's otherwise too close to tell if one is within that margin. Signs are counted likewise. A percentage is null where the mean size is within the margin. Agreement between methods doesn't show that they're right.", "quantities": [{"quantity": "the whole precursor's adsorption energy on the full layer, in eV", "methods_and_checks": ["Plane-wave PAW DFT on slabs in the DFT code. Learned potentials proposed the structures, r²SCAN+rVV10 converged them, and any other method is a single point on those. Energies have no zero-point terms. Each member has the fastest of its searched reactions, by transition-state theory at 250 °C and 10 Pa, so the sort can change along the series. A product can fall back until its by-product leaves, or until a further step uses it up, which is assumed to take a second. An H atom that splits off an arriving molecule on a metal is assumed not to return. The layer is one packing in a small periodic cell, on an ideal slab, and a missing molecule repeats in every cell. A real layer has a range of gaps, and boundaries and dirt, and can spread aside to make room. A co-reactant can also change it, as by hydrolysing a silane's remaining ligands. So these numbers don't say whether a real film grows. No barrier in a layer has been checked against a measurement. Forty cases on layers were searched again, from another seed and with twice the effort. In r²SCAN+rVV10, 76 bound states moved by 0.06 eV on average (5% of the binding), and three were lower by 0.2 to 0.9 eV. 126 reactions' tops moved by 0.15 eV (13% of their mean distance from the gas's level): 12 were lower by 0.2 to 1.3 eV, and 14 higher by 0.2 to 1.0. So the fastest rate at 250 °C moved over a hundredfold on 17 of 75 faces. Both searches share their potentials and their rules for sites, and can miss the same path. These are calculated steps on ideal slabs, and no forecast of whether or where a film grows, even where the methods agree. A rule that we built on such steps called 22 of 50 published cases of selective deposition rightly (44%), where always saying “no selectivity” gets 25."], "members": [{"member": "amorphous HfO₂ with 6.7 OH per nm²", "r²SCAN+rVV10": -0.61, "rev-vdW-DF2": -0.51, "optB88-vdW": -0.78, "HSE06-D3(BJ)": -0.98, "ωB97M-V": -0.74}, {"member": "amorphous SiO₂ with 4.1 OH per nm²", "r²SCAN+rVV10": -0.65, "rev-vdW-DF2": -0.26, "optB88-vdW": -0.58, "HSE06-D3(BJ)": -0.94, "ωB97M-V": -1.13}, {"member": "bare W(110)", "note": "It binds more strongly beyond a barrier to its entry.", "r²SCAN+rVV10": -0.58, "rev-vdW-DF2": -0.5, "optB88-vdW": -0.69}]}, {"quantity": "the energy of the fastest reaction's top on the full layer, from the reactants, in eV", "methods_and_checks": ["Plane-wave PAW DFT on slabs in the DFT code. Learned potentials proposed the structures, r²SCAN+rVV10 converged them, and any other method is a single point on those. Energies have no zero-point terms. Each member has the fastest of its searched reactions, by transition-state theory at 250 °C and 10 Pa, so the sort can change along the series. A product can fall back until its by-product leaves, or until a further step uses it up, which is assumed to take a second. An H atom that splits off an arriving molecule on a metal is assumed not to return. The layer is one packing in a small periodic cell, on an ideal slab, and a missing molecule repeats in every cell. A real layer has a range of gaps, and boundaries and dirt, and can spread aside to make room. A co-reactant can also change it, as by hydrolysing a silane's remaining ligands. So these numbers don't say whether a real film grows. No barrier in a layer has been checked against a measurement. Forty cases on layers were searched again, from another seed and with twice the effort. In r²SCAN+rVV10, 76 bound states moved by 0.06 eV on average (5% of the binding), and three were lower by 0.2 to 0.9 eV. 126 reactions' tops moved by 0.15 eV (13% of their mean distance from the gas's level): 12 were lower by 0.2 to 1.3 eV, and 14 higher by 0.2 to 1.0. So the fastest rate at 250 °C moved over a hundredfold on 17 of 75 faces. Both searches share their potentials and their rules for sites, and can miss the same path. These are calculated steps on ideal slabs, and no forecast of whether or where a film grows, even where the methods agree. A rule that we built on such steps called 22 of 50 published cases of selective deposition rightly (44%), where always saying “no selectivity” gets 25."], "members": [{"member": "amorphous HfO₂ with 6.7 OH per nm²", "note": "O–H* + HfI₄ → O–HfI₃* + HI. Somewhere on its path other bonds changed too, or an inhibitor was pushed up.", "r²SCAN+rVV10": -1.01, "rev-vdW-DF2": -0.62, "optB88-vdW": -0.92, "HSE06-D3(BJ)": -1.62, "ωB97M-V": -1.44}, {"member": "amorphous SiO₂ with 4.1 OH per nm²", "note": "O–H* + HfI₄ → O–HfI₃* + HI.", "r²SCAN+rVV10": -0.05, "rev-vdW-DF2": 0.23, "optB88-vdW": -0.05, "HSE06-D3(BJ)": -0.3, "ωB97M-V": -0.37}, {"member": "bare W(110)", "note": "[C₂H₆N]* + HfI₄ → I* + [C₂H₆N]HfI₃, where the inhibitor's group is in square brackets.", "r²SCAN+rVV10": 0.11, "rev-vdW-DF2": 0.26, "optB88-vdW": 0.09}]}, {"quantity": "the whole precursor's adsorption energy on the layer with one molecule missing, in eV", "methods_and_checks": ["Plane-wave PAW DFT on slabs in the DFT code. Learned potentials proposed the structures, r²SCAN+rVV10 converged them, and any other method is a single point on those. Energies have no zero-point terms. Each member has the fastest of its searched reactions, by transition-state theory at 250 °C and 10 Pa, so the sort can change along the series. A product can fall back until its by-product leaves, or until a further step uses it up, which is assumed to take a second. An H atom that splits off an arriving molecule on a metal is assumed not to return. The layer is one packing in a small periodic cell, on an ideal slab, and a missing molecule repeats in every cell. A real layer has a range of gaps, and boundaries and dirt, and can spread aside to make room. A co-reactant can also change it, as by hydrolysing a silane's remaining ligands. So these numbers don't say whether a real film grows. No barrier in a layer has been checked against a measurement. Forty cases on layers were searched again, from another seed and with twice the effort. In r²SCAN+rVV10, 76 bound states moved by 0.06 eV on average (5% of the binding), and three were lower by 0.2 to 0.9 eV. 126 reactions' tops moved by 0.15 eV (13% of their mean distance from the gas's level): 12 were lower by 0.2 to 1.3 eV, and 14 higher by 0.2 to 1.0. So the fastest rate at 250 °C moved over a hundredfold on 17 of 75 faces. Both searches share their potentials and their rules for sites, and can miss the same path. These are calculated steps on ideal slabs, and no forecast of whether or where a film grows, even where the methods agree. A rule that we built on such steps called 22 of 50 published cases of selective deposition rightly (44%), where always saying “no selectivity” gets 25."], "members": [{"member": "amorphous HfO₂ with 6.7 OH per nm²", "r²SCAN+rVV10": -1.33, "rev-vdW-DF2": -1.06, "optB88-vdW": -1.38, "HSE06-D3(BJ)": -1.91, "ωB97M-V": -1.57}, {"member": "amorphous SiO₂ with 4.1 OH per nm²", "r²SCAN+rVV10": -0.82, "rev-vdW-DF2": -0.52, "optB88-vdW": -0.8, "HSE06-D3(BJ)": -1.12, "ωB97M-V": -1.21}, {"member": "bare W(110)", "r²SCAN+rVV10": -4.54, "rev-vdW-DF2": -3.99, "optB88-vdW": -3.8}]}, {"quantity": "the energy of the fastest reaction's top on the layer with one molecule missing, from the reactants, in eV", "methods_and_checks": ["Plane-wave PAW DFT on slabs in the DFT code. Learned potentials proposed the structures, r²SCAN+rVV10 converged them, and any other method is a single point on those. Energies have no zero-point terms. Each member has the fastest of its searched reactions, by transition-state theory at 250 °C and 10 Pa, so the sort can change along the series. A product can fall back until its by-product leaves, or until a further step uses it up, which is assumed to take a second. An H atom that splits off an arriving molecule on a metal is assumed not to return. The layer is one packing in a small periodic cell, on an ideal slab, and a missing molecule repeats in every cell. A real layer has a range of gaps, and boundaries and dirt, and can spread aside to make room. A co-reactant can also change it, as by hydrolysing a silane's remaining ligands. So these numbers don't say whether a real film grows. No barrier in a layer has been checked against a measurement. Forty cases on layers were searched again, from another seed and with twice the effort. In r²SCAN+rVV10, 76 bound states moved by 0.06 eV on average (5% of the binding), and three were lower by 0.2 to 0.9 eV. 126 reactions' tops moved by 0.15 eV (13% of their mean distance from the gas's level): 12 were lower by 0.2 to 1.3 eV, and 14 higher by 0.2 to 1.0. So the fastest rate at 250 °C moved over a hundredfold on 17 of 75 faces. Both searches share their potentials and their rules for sites, and can miss the same path. These are calculated steps on ideal slabs, and no forecast of whether or where a film grows, even where the methods agree. A rule that we built on such steps called 22 of 50 published cases of selective deposition rightly (44%), where always saying “no selectivity” gets 25."], "members": [{"member": "amorphous HfO₂ with 6.7 OH per nm²", "note": "O–H* + HfI₄ → O–HfI₃* + HI. Its top is a constrained structure, and no saddle. Somewhere on its path other bonds changed too, or an inhibitor was pushed up.", "r²SCAN+rVV10": -1.15, "rev-vdW-DF2": -0.81, "optB88-vdW": -1.08, "HSE06-D3(BJ)": -1.79, "ωB97M-V": -1.4}, {"member": "amorphous SiO₂ with 4.1 OH per nm²", "note": "O–H* + HfI₄ → O–HfI₃* + HI.", "r²SCAN+rVV10": -0.21, "rev-vdW-DF2": -0.02, "optB88-vdW": -0.36, "HSE06-D3(BJ)": -0.47, "ωB97M-V": -0.47}, {"member": "bare W(110)", "note": "HfI₄ → its products* (Hf–I parted). It's taken to have no barrier, which DFT didn't test."}]}]}